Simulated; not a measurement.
{"subject": "Segregation of Tl to the Σ9 (221)[1-10] symmetric tilt boundary of Au (fcc)", "series": ["Guests at the Σ9 (221)[1-10] symmetric tilt boundary of Au (fcc), in which the guest changes", "Tl at the grain boundaries of Au (fcc), in which the boundary changes", "Tl at the Σ9 (221)[1-10] symmetric tilt boundary of fcc metals, in which the host changes"], "method": "Plane-wave PAW r²SCAN, at a cutoff of 420 eV, with no spin–orbit coupling, zero-point energy or entropy. The periodic cell has 114 sites and one guest for every 0.77 nm² of the boundary, 8.7 Å from its images. Its size is fixed, and its second boundary, whose atoms are held, is 13.4 Å away. The learned potential PET-MAD proposed forms at the boundary from 21 starts. r²SCAN relaxed 6 of those forms, mostly the likeliest to be lowest. The perfect crystal, in a cell of 108 sites, was searched likewise. The starts had the guest both on sites and in holes, and an atom that it replaces goes to the perfect crystal. A guest beside a vacancy wasn't tried, and a large one may lie lower there. Relaxations ran to 0.015 eV/Å, looser than the program's default, on 5 k-points with a Gaussian smearing of 0.25 eV. Each energy is a single point on 28 k-points, at a smearing of 0.15 eV, with a search for lower electronic states, extrapolated to no smearing. In those the program solves a few k-points and interpolates to the rest, which isn't its default, and the search's trials take a coarser mesh. The other cells' meshes are about as dense. The other methods are such single points on r²SCAN's lowest structures, scaled to their own volume of Au: PBEsol (330 eV, lengths × 0.9893) and RPBE (330 eV, lengths × 1.0183). Neighbours are an element's atoms up to 1.25 times as far as its nearest. A segregation energy is a form's energy less that of the guest's lowest form in the perfect crystal, so a negative one means that the boundary binds it. Whether the guest would dissolve or precipitate isn't tested.", "known_errors": "In our tests on 14 cases in metals, twice the area moved the lowest segregation energy by 0.04 eV on average (6% of the mean size, and at most 0.20 eV), and the change in the work of separation by 0.05 eV on average (5% of the mean size, and at most 0.39 eV). Harder searches on other potentials found a form over 0.05 eV lower, in the bulk or at the boundary, in none of 40 random cases, and on the faces in 1 of 40.", "lab_check": "This sort missed its lab check, of segregation energies in metals. Differences between guests' enthalpies in one metal were off by 0.43 eV, or 139% of their measured size. The median of three of our higher-energy boundaries stood for a polycrystal. Ours is the lowest site's energy at 0 K, while a measurement is made hot, and averages over many sites.", "clean_boundary": {"method": "r²SCAN", "crystal": "fcc", "sigma": 9, "disorientation_deg": 38.94, "energy_J_m2": 0.301, "excess_volume_A": 0.35, "work_of_separation_J_m2": 1.64, "roomiest_hole_radius_A": 2.25, "roomiest_hole_radius_in_the_bulk_A": 2.06, "repeat_in_coincidence_cells": 1, "found_by": "A search of 3,316 trials on interatomic potentials, ranked by the learned PET-MAD, varied the grains' slide, the boundary's number of atoms and its repeat, at the crystal's composition. r²SCAN relaxed the lowest candidates, and this is the lowest of those that ended soundly, or the simplest that ties with it."}, "in_the_perfect_crystal": [{"form": "in place of Au", "r²SCAN": {"site_without_the_guest": {"neighbours": "12 Au at a mean 2.92 Å", "Voronoi_volume_A3": 17.5}, "guest_to_neighbours_A": {"Au": [2.96, 2.96, 2.97, 2.97, 2.97, 2.97, 2.97, 2.97, 2.97, 2.97, 2.97, 2.97]}, "guest_Voronoi_volume_A3": 18.4, "largest_move_of_the_host_A": 0.05, "guest_Bader_charge_e": 0.54}}], "at_the_boundary": [{"form": "in place of Au, 1.3 Å from the plane (the roomiest site)", "such_places_per_nm2": 7.84, "r²SCAN": {"site_without_the_guest": {"neighbours": "10 Au at a mean 2.89 Å", "Voronoi_volume_A3": 19.1}, "guest_off_that_site_A": 0.37, "guest_to_neighbours_A": {"Au": [2.75, 2.87, 2.87, 2.96, 2.96, 3.09, 3.09, 3.13, 3.14, 3.18, 3.29]}, "guest_Voronoi_volume_A3": 20.6, "largest_move_of_the_host_A": 0.22, "guest_Bader_charge_e": 0.56, "segregation_energy_eV": -0.42}}, {"form": "in place of Au, 2.5 Å from the plane", "such_places_per_nm2": 7.84, "r²SCAN": {"site_without_the_guest": {"neighbours": "11 Au at a mean 2.91 Å", "Voronoi_volume_A3": 18.6}, "guest_to_neighbours_A": {"Au": [2.85, 2.85, 2.86, 2.87, 2.94, 2.94, 3.12, 3.12, 3.14, 3.15, 3.26]}, "guest_Voronoi_volume_A3": 20.2, "largest_move_of_the_host_A": 0.16, "guest_Bader_charge_e": 0.55, "segregation_energy_eV": -0.33}}, {"form": "in place of Au, 1.8 Å from the plane", "such_places_per_nm2": 7.84, "r²SCAN": {"site_without_the_guest": {"neighbours": "11 Au at a mean 2.91 Å", "Voronoi_volume_A3": 18.5}, "guest_to_neighbours_A": {"Au": [2.85, 2.85, 2.87, 2.87, 2.95, 2.95, 3.1, 3.1, 3.13, 3.26, 3.27, 3.31]}, "guest_Voronoi_volume_A3": 20.0, "largest_move_of_the_host_A": 0.2, "guest_Bader_charge_e": 0.56, "segregation_energy_eV": -0.31}}, {"form": "in place of Au, 0.6 Å from the plane", "such_places_per_nm2": 7.84, "r²SCAN": {"site_without_the_guest": {"neighbours": "10 Au at a mean 2.86 Å", "Voronoi_volume_A3": 18.3}, "guest_to_neighbours_A": {"Au": [2.82, 2.93, 2.93, 2.93, 2.93, 2.94, 2.94, 2.94, 2.94, 2.97]}, "guest_Voronoi_volume_A3": 19.7, "largest_move_of_the_host_A": 0.16, "guest_Bader_charge_e": 0.54, "segregation_energy_eV": -0.29}}, {"form": "in place of Au, 4.0 Å from the plane", "such_places_per_nm2": 7.84, "r²SCAN": {"site_without_the_guest": {"neighbours": "12 Au at a mean 2.93 Å", "Voronoi_volume_A3": 17.7}, "guest_to_neighbours_A": {"Au": [2.91, 2.94, 2.94, 2.94, 2.94, 3.0, 3.0, 3.01, 3.03, 3.04, 3.06, 3.07]}, "guest_Voronoi_volume_A3": 18.9, "largest_move_of_the_host_A": 0.17, "guest_Bader_charge_e": 0.55, "segregation_energy_eV": -0.16}}, {"form": "in place of Au, 3.3 Å from the plane (the tightest site)", "such_places_per_nm2": 7.84, "r²SCAN": {"site_without_the_guest": {"neighbours": "12 Au at a mean 2.92 Å", "Voronoi_volume_A3": 17.5}, "guest_to_neighbours_A": {"Au": [2.88, 2.92, 2.93, 2.94, 2.94, 2.97, 2.99, 2.99, 3.0, 3.0, 3.05, 3.05]}, "guest_Voronoi_volume_A3": 18.5, "largest_move_of_the_host_A": 0.18, "guest_Bader_charge_e": 0.55, "segregation_energy_eV": -0.05}}], "lowest_form": {"segregation_energy_eV": {"r²SCAN": -0.42, "PBEsol": -0.45, "RPBE": -0.38}, "agreement": "The methods agree on the sign. In r²SCAN, PBEsol and RPBE the boundary binds the guest. They span 0.07 eV, or 16% of the largest."}, "cohesion": {"method": "The cell is parted at the weakest cut that was found for the clean boundary (others may be as weak) by 13 Å of vacuum, with a dipole correction, and relaxed. The change in the work of separation is the guest's energy on the faces less that in its lowest form at the boundary (Rice and Wang's measure), so a positive one strengthens it and a negative one embrittles it. This is ideal brittle parting, with no plasticity, and it matters only as far as the guest gathers there. r²SCAN relaxed 3 of the potential's forms on the faces.", "lab_check": "This sort passed its lab check, of the sign of a guest's effect on cohesion in metals. Most of those measurements are loose, and the size of the change is unchecked.", "with_the_guest_in_its_lowest_form_on_or_just_under_either_face": {"form": "in place of Au, 0.7 Å beyond the outermost plane of a face", "r²SCAN": {"site_without_the_guest": {"neighbours": "7 Au at a mean 2.83 Å"}, "guest_off_that_site_A": 0.77, "guest_to_neighbours_A": {"Au": [3.05, 3.05, 3.15, 3.15, 3.2, 3.2, 3.37]}, "largest_move_of_the_host_A": 0.18, "guest_Bader_charge_e": 0.48, "change_in_work_function_eV": -0.38, "segregation_energy_eV": -1.31}, "change_in_work_of_separation_eV_per_guest": {"r²SCAN": -0.89, "PBEsol": -0.86, "RPBE": -0.83}, "at_this_coverage": {"r²SCAN": {"J_m2": -0.19, "percent_of_the_clean_work": -11.4}}, "agreement": "The methods agree on the sign. In r²SCAN, PBEsol and RPBE it lowers the work of separation of the boundary. They span 0.06 eV, or 7% of the largest."}, "with_the_guest_left_where_that_cut_finds_it": {"form": "in place of Au, 0.6 Å beyond the outermost plane of a face", "r²SCAN": {"site_without_the_guest": {"neighbours": "9 Au at a mean 2.90 Å"}, "guest_off_that_site_A": 1.04, "guest_to_neighbours_A": {"Au": [2.99, 2.99, 3.01, 3.01, 3.11, 3.11]}, "largest_move_of_the_host_A": 0.12, "guest_Bader_charge_e": 0.5, "change_in_work_function_eV": -0.4, "segregation_energy_eV": -1.14}, "change_in_work_of_separation_eV_per_guest": {"r²SCAN": -0.72, "PBEsol": -0.65, "RPBE": -0.69}, "at_this_coverage": {"r²SCAN": {"J_m2": -0.15, "percent_of_the_clean_work": -9.2}}, "agreement": "The methods agree on the sign. In r²SCAN, PBEsol and RPBE it lowers the work of this parting, which isn't the easiest. They span 0.07 eV, or 10% of the largest."}}, "structure": {"about": "The lowest form at the boundary, relaxed in r²SCAN, in Å, from the guest outwards. The boundary is normal to z.", "cell": [[8.749, 0.0, 0.0], [0.0, 8.749, 0.0], [0.0, 0.0, 26.813]], "atoms": "Tl 0.00 0.00 0.00; Au 0.00 -2.26 1.57; Au -1.53 2.41 0.29; Au 1.53 2.42 0.29; Au 2.94 -0.07 -0.34; Au -2.94 -0.08 -0.34; Au -1.47 -2.56 -0.90; Au 1.47 -2.56 -0.90; Au -1.46 1.41 -2.39; Au 1.46 1.41 -2.39; Au 0.00 -1.05 -3.01; Au 0.00 1.82 2.74; Au -1.45 -0.55 3.44; Au 1.45 -0.55 3.44; Au 2.91 -2.10 1.53; Au -2.92 -2.11 1.53; Au 0.00 3.86 -1.61; Au -2.90 -1.06 -3.04; Au 2.91 -1.06 -3.04; Au -2.92 1.79 2.75; Au 2.92 1.79 2.75; Au 4.37 2.32 0.30; Au 1.49 4.25 2.29; Au -1.49 4.25 2.29; Au -2.94 3.86 -1.65; Au 2.94 3.86 -1.65; Au -4.37 -2.55 -0.89; Au -4.37 1.40 -2.42; Au 0.00 -2.99 4.31; Au 0.00 2.85 -4.41; Au -1.44 -3.47 -3.70; Au 1.45 -3.47 -3.70; Au -1.45 0.40 -5.09; Au 1.46 0.40 -5.10; Au -4.37 -0.54 3.43; Au 0.01 0.86 5.54; Au -2.92 -2.96 4.27; Au 2.93 -2.97 4.27; Au -2.91 2.86 -4.44; Au 2.93 2.86 -4.44; Au -1.45 3.28 4.95; Au 1.47 3.28 4.95; Au 0.01 -2.03 -5.79; Au -2.91 0.87 5.54; Au 2.93 0.87 5.54; Au 4.37 4.28 2.23; Au -1.45 -1.53 6.29; Au 1.47 -1.53 6.29; Au -4.37 -3.46 -3.71; Au -4.37 0.39 -5.10; Au -2.91 -2.03 -5.78; Au 2.92 -2.03 -5.78; Au -4.37 3.30 4.92; Au 0.01 1.82 -7.14; Au -4.37 -1.53 6.28; Au -1.45 4.28 -6.46; Au 1.46 4.28 -6.46; Au -2.90 1.81 -7.15; Au 2.93 1.82 -7.15; Au -1.44 -0.59 -7.87; Au 1.47 -0.59 -7.87; Au 0.01 -3.99 6.99; Au -1.45 2.32 7.65; Au 1.47 2.32 7.65; Au 0.01 -0.11 8.32; Au -2.91 -3.99 6.98; Au 2.93 -3.99 6.98; Au -2.91 -0.10 8.32; Au 2.93 -0.10 8.32; Au -4.37 4.29 -6.48; Au 0.01 -3.02 -8.51; Au -4.36 -0.59 -7.88; Au -4.36 2.33 7.64; Au -2.90 -3.01 -8.50; Au 2.93 -3.01 -8.51; Au -1.45 -2.57 9.02; Au 1.47 -2.57 9.02; Au -1.44 3.26 -9.15; Au 1.47 3.26 -9.16; Au 0.02 0.81 -9.97; Au -4.36 -2.56 9.02; Au -2.90 0.81 -9.97; Au 2.93 0.81 -9.97; Au 0.01 3.77 9.74; Au -1.45 1.36 10.37; Au 1.47 1.35 10.37; Au -4.36 3.26 -9.16; Au -2.90 3.78 9.74; Au 2.93 3.78 9.74; Au -1.44 -1.54 -10.66; Au 1.48 -1.54 -10.66; Au 0.01 -1.12 11.02; Au -4.36 1.36 10.37; Au -2.90 -1.12 11.02; Au 2.93 -1.12 11.02; Au -4.36 -1.54 -10.66; Au 0.02 -3.99 -11.20; Au -1.44 2.38 -11.86; Au 1.48 2.38 -11.86; Au -2.90 -3.99 -11.20; Au 2.93 -3.99 -11.20; Au -1.44 -3.57 11.84; Au 1.48 -3.57 11.84; Au 0.02 2.83 12.52; Au -4.36 2.38 -11.86; Au -4.36 -3.57 11.84; Au -1.44 0.38 13.07; Au 1.48 0.38 13.07; Au -2.90 2.83 12.52; Au 2.93 2.83 12.52; Au 0.02 -1.99 -13.09; Au -2.90 -1.99 -13.09; Au 2.93 -1.99 -13.09; Au -4.36 0.38 13.07"}, "run_times": ["relaxations with the learned potential PET-MAD, which propose the guest's sites, 3 runs (108 to 114 atoms): 125 to 169 s each on 16 vCPUs (AMD EPYC).", "r²SCAN relaxation, 12 runs (108 to 114 atoms): 86 to 221 s each on 8 vCPUs (AMD EPYC).", "r²SCAN single point, with a search for lower electronic states, in the DFT code, 9 runs (108 to 115 atoms): 33 to 48 s each on one H200.", "PBEsol stresses of the perfect crystal, for its lattice, in the DFT code (1 atoms): 5 s on 16 vCPUs (AMD EPYC).", "PBEsol single point, with a search for lower electronic states, in the DFT code, 7 runs (108 to 114 atoms): 17 to 22 s each on one H200.", "RPBE stresses of the perfect crystal, for its lattice, in the DFT code (1 atoms): 8 s on 16 vCPUs (AMD EPYC).", "RPBE single point, with a search for lower electronic states, in the DFT code, 4 runs (108 to 114 atoms): 15 to 26 s each on one H200.", "RPBE single point, with a search for lower electronic states, in the DFT code, 3 runs (108 to 114 atoms): 17 to 22 s each on one H100.", "r²SCAN single point, with a search for lower electronic states, in the DFT code (114 atoms): 386 s on 16 vCPUs (AMD EPYC).", "r²SCAN single point, with a search for lower electronic states, in the DFT code, 3 runs (114 atoms): 38 to 49 s each on one H100.", "r²SCAN relaxation, 4 runs (114 atoms): 11 to 16 s each on one H200.", "r²SCAN relaxation (115 atoms): 13 s on one H100."]}